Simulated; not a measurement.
{"reaction": "IrF6 + Al(N(CH3)2)3 → Ir(N(CH3)2)F5 + Al(N(CH3)2)2F", "what": "Exchange of ligands in the gas: F on Ir changes places with N(CH3)2 on the Al of Al(N(CH3)2)3.", "about": "One reaction of two uncharged molecules in the gas. The first is a precursor for atomic layer or chemical vapour deposition, a fragment of one or the product of its earlier exchanges, and the other a co-reactant, etchant, by-product or radical that it may meet. Such reactions run where doses overlap, and are only analogues of those on a surface. The reaction was listed by rule, so the same pair may react faster in another way, and its molecules may never have been made. Each is taken as a monomer, though some, such as BH3 and many of Al's, dimerise. Formulas show which atoms are joined, and no multiple bonds.", "method": {"program": "PySCF 2.15.1, in Gaussian basis sets with density fitting. Elements beyond Kr have scalar-relativistic core potentials, and lighter ones no relativity.", "search": "The learned potential OrbMol-v2 searched each molecule's shapes, conformers and spins. It sought the path from random guesses with the bonds half made, and by drawing the free molecules together, and followed each saddle down on both sides. Isomers of one complex are taken to interconvert freely.", "structures": "The lowest few forms of each molecule and the lowest path's saddles were relaxed in ωB97X-D3(BJ), in def2-TZVP with def2-SVP on C and H. So were that path's intermediates, and the reactants' complex and the deepest one where the potential binds them by over 34 kJ/mol, in one whole spin. That functional also gave the harmonic vibrations (by finite differences), the dipoles, the Mayer bond orders and the Hirshfeld charges, whose free atoms are spherical, spin-restricted Hartree–Fock ones.", "energies": "Single points on those structures in def2-TZVPD, with no counterpoise correction. ωB97M-V is the main method, and each molecule has the spin that is lowest in it. Open shells are unrestricted, and so is a singlet saddle, pair's complex or molecule with a partly filled d shell, where ωB97X-D3(BJ) finds that lower. Those states were tested for stability only in that functional, from which the others start. The d⁰ molecules of Cr, Ru and Os were tested too, unless a doubt says otherwise, but are taken as open shells only where all four functionals prefer that by 8 kJ/mol or more, since exact exchange favours it. Other singlet molecules are restricted and untested. r²SCAN has no exact exchange, and usually puts barriers too low. Spin–orbit coupling is left out, but for the levels of free O, OH and halogen atoms, which are from separate first-order PBE0 runs in our DFT code.", "thermal_terms": "Ideal gases at 1 bar, of rigid rotors with unscaled harmonic vibrations, each in one conformer. The entropy of modes under about 100 cm⁻¹ is damped by Grimme's formula. All the methods share these terms."}, "known_errors": ["Against measurements on small molecules, ωB97M-V missed three of our five marks. Its reaction enthalpies are off by 7 kJ/mol on average (8%) in 27 cases with no transition metal, which passed, and by 20 (24%) in 14 with one, which missed. Its 16 rates of abstraction are off threefold on average, which passed. Its 12 other rates are off twentyfold, and their changes between like cases by 106%, which missed. The worst are its only two of transition metals: Ti(NMe2)4 with NH3 is ten million times too slow, for no known reason, and Fe(CO)4 with H2, which changes spin, 20,000 times too fast. Its 20 activation energies are off by 7 kJ/mol (42%), which missed. In that order CCSD(T), which lacks that Ti case, is off by 6%, 16%, elevenfold, eightfold and 21%. Four more cases have no calculated rate. Nearly all the rates are of silanes and germanes, and none is of Mo, W, Ru, Rh or Ir, nor of an exchange between centres, a silylation, an addition to an oxo or a transfer of O.", "In 47 random cases with a rate, most of them small, a separate search from other random starts gave one over ten times higher in 1 (2%), by 300,000 times, and over ten times lower in 2.", "DFT refines only the potential's lowest saddle for a stage, unless that fails. "], "molecules": {"IrF6": {"spin": "quartet", "reacting_bonds": ["Ir–F 1.83 Å, order 0.96"], "charges_e": ["Ir +0.87"], "dipole_D": 0.0, "symmetry_number": 24}, "Al(N(CH3)2)3": {"spin": "singlet", "reacting_bonds": ["Al–N 1.78 Å, order 1.11"], "charges_e": ["Al +0.58"], "dipole_D": 0.0, "symmetry_number": 6}, "Ir(N(CH3)2)F5": {"spin": "doublet", "other_spins_over_it_kJ_mol": {"quartet": {"ωB97M-V": 25.1, "PW6B95-D3(BJ)": 25.6, "PBE0-D3(BJ)": 22.5, "r²SCAN-D4": 19.5}}, "reacting_bonds": ["Ir–N 1.94 Å, order 0.92"], "charges_e": ["Ir +0.67"], "dipole_D": 9.05, "symmetry_number": 2}, "Al(N(CH3)2)2F": {"spin": "singlet", "reacting_bonds": ["Al–F 1.66 Å, order 1.05"], "charges_e": ["Al +0.64"], "dipole_D": 2.02, "symmetry_number": 2}}, "reaction_enthalpy_at_298_K_kJ_mol": {"ωB97M-V": -294.5, "PW6B95-D3(BJ)": -289.1, "PBE0-D3(BJ)": -275.0, "r²SCAN-D4": -251.7, "range": "42.8 kJ/mol, 15% of their mean size", "signs": "agree"}, "of_which_zero_point_kJ_mol": -4.2, "reaction_entropy_at_298_K_J_mol_K": 36.4, "ωB97M-V_reaction_free_energy_at_1_bar_kJ_mol": {"100 °C": -307.9, "200 °C": -311.5, "300 °C": -315.2, "400 °C": -318.9}, "paths": [{"whole_spin": "doublet", "tries": 280, "path": "The lowest found, which DFT didn't confirm whole, so it has no rate. A lower one may exist.", "stages": [{"no_saddle_in_DFT": "The potential has one between the reactants' complex and the products' complex. Its run crashed, or ran out of time or memory."}]}, {"whole_spin": "quartet", "tries": 448, "path": "The lowest found, which DFT didn't confirm whole, so it has no rate. A lower one may exist.", "stages": [{"no_saddle_in_DFT": "The potential has one between the reactants' complex and an intermediate. DFT converged no saddle from it.", "electronic_energy_of_the_potentials_saddle_over_the_free_reactants_kJ_mol": {"ωB97M-V": -322.5, "PW6B95-D3(BJ)": -319.5, "PBE0-D3(BJ)": -279.1, "r²SCAN-D4": -244.2, "range": "78.3 kJ/mol, 27% of their mean size", "signs": "agree"}}, {"no_saddle_in_DFT": "The potential has one between an intermediate that of the reacting bonds has only the old Al–N and the new Al–F and the products' complex. DFT converged one from it, but its descents didn't reach those minima.", "electronic_energy_of_the_potentials_saddle_over_the_free_reactants_kJ_mol": {"ωB97M-V": -311.8, "PW6B95-D3(BJ)": -309.4, "PBE0-D3(BJ)": -269.6, "r²SCAN-D4": -237.4, "range": "74.4 kJ/mol, 26% of their mean size", "signs": "agree"}}], "lowest_complexes_found": [{"what": "the products' complex", "enthalpy_over_the_free_reactants_at_298_K_kJ_mol": {"ωB97M-V": -649.7, "PW6B95-D3(BJ)": -641.3, "PBE0-D3(BJ)": -588.4, "r²SCAN-D4": -544.2, "range": "105.5 kJ/mol, 17% of their mean size", "signs": "agree"}, "entropy_at_298_K_J_mol_K": -120.6, "parting": ["Ir–F 4.07 Å, order 0.00", "Al–N 4.06 Å, order 0.00"], "forming": ["Ir–N 1.88 Å, order 1.19", "Al–F 1.71 Å, order 1.07"], "other_bonds_between_the_two": ["F–Al 1.85 Å, order 0.64", "F–Al 1.87 Å, order 0.63", "F–Al 1.86 Å, order 0.63"], "charge_on_the_first_reactants_atoms_e": -1.16, "spin_on_them": 0.41}, {"what": "an intermediate that of the reacting bonds has only the old Al–N and the new Al–F", "enthalpy_over_the_free_reactants_at_298_K_kJ_mol": {"ωB97M-V": -468.4, "PW6B95-D3(BJ)": -449.2, "PBE0-D3(BJ)": -402.4, "r²SCAN-D4": -360.1, "range": "108.3 kJ/mol, 26% of their mean size", "signs": "agree"}, "entropy_at_298_K_J_mol_K": -127.3, "parting": ["Ir–F 4.70 Å, order 0.00", "Al–N 2.04 Å, order 0.55"], "forming": ["Ir–N 3.69 Å, order 0.00", "Al–F 1.72 Å, order 1.02"], "other_bonds_between_the_two": ["F–Al 1.86 Å, order 0.59", "F–Al 1.76 Å, order 0.81"], "charge_on_the_first_reactants_atoms_e": -1.16, "spin_on_them": 1.99}, {"what": "the reactants' complex", "enthalpy_over_the_free_reactants_at_298_K_kJ_mol": {"ωB97M-V": -409.5, "PW6B95-D3(BJ)": -411.4, "PBE0-D3(BJ)": -361.0, "r²SCAN-D4": -325.9, "range": "85.5 kJ/mol, 23% of their mean size", "signs": "agree"}, "entropy_at_298_K_J_mol_K": -160.5, "parting": ["Ir–F 2.10 Å, order 0.30", "Al–N 2.03 Å, order 0.53"], "forming": ["Ir–N 3.92 Å, order 0.00", "Al–F 1.85 Å, order 0.62"], "other_bonds_between_the_two": ["F–Al 1.93 Å, order 0.55", "F–Al 1.92 Å, order 0.55"], "charge_on_the_first_reactants_atoms_e": -0.73, "spin_on_them": 1.01}]}], "doubts": ["An open 5d shell has strong spin–orbit coupling, which is left out, and can move these energies by tens of kJ/mol.", "Some of these results are doubtful; see the notes after them."], "notes_on_the_results": {"doubts": ["Ir(N(CH3)2)F5 mixes spins (⟨S²⟩ is 1.37 in ωB97M-V, for 0.75), so one determinant describes it poorly, and nothing was projected out.", "A complex mixes spins (⟨S²⟩ is 4.76 in ωB97M-V, for 3.75), so one determinant describes it poorly, and nothing was projected out.", "At 100 °C and 1 bar a complex's free energy in ωB97M-V is 295 kJ/mol under both the free reactants' and the products'. So once collisions have cooled it the pair can be held there."]}, "run_times": ["search over shapes, conformers and spins, with the learned potential OrbMol-v2, 3 runs (7 to 20 atoms): 30 to 78 s each on 4 vCPUs (Intel Xeon).", "ωB97X-D3(BJ) relaxations and vibrations, and single points in four functionals, in PySCF, 2 runs (7 to 28 atoms): 1,302 to 3,245 s each on 16 vCPUs (AMD EPYC).", "search over shapes, conformers and spins, with the learned potential OrbMol-v2 (28 atoms): 123 s on 16 vCPUs (AMD EPYC).", "ωB97X-D3(BJ) relaxations and vibrations, and single points in four functionals, in PySCF, 2 runs (15 to 20 atoms): 693 to 11,351 s each on 8 vCPUs (AMD EPYC).", "search for a reaction's path, with the learned potential OrbMol-v2, 4 runs (35 atoms): 3,148 to 5,276 s each on 16 vCPUs (AMD EPYC).", "a saddle search in PySCF, with no result as it passed its time limit: 60,004 s on 32 vCPUs (AMD EPYC).", "a saddle search in PySCF, with no result as it passed its time limit: 60,004 s on 60 vCPUs (Intel Xeon).", "ωB97X-D3(BJ) saddle search and vibrations, and single points in four functionals, in PySCF, 2 runs (35 atoms): 45,345 to 52,842 s each on 32 vCPUs (AMD EPYC).", "ωB97X-D3(BJ) relaxation of a complex, its vibrations, and single points in four functionals, in PySCF, 3 runs (35 atoms): 20,574 to 25,590 s each on 32 vCPUs (AMD EPYC, Intel Xeon)."]}